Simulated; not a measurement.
{"subject": "Diffusion of Zn along the coincidence interface of Cu(111) with Si-terminated 3C-SiC(111)", "series": ["Solutes and the host's own atoms diffusing along the coincidence interface of Cu(111) with Si-terminated 3C-SiC(111), in which the moving element changes", "Diffusion of Zn along interfaces of Cu (fcc), in which the liner or cap changes"], "method": "Plane-wave PAW r²SCAN, at a cutoff of 450 eV, with no spin–orbit coupling, zero-point energy, tunnelling or entropy. The periodic cell has 163 sites and one defect, 9.1 Å from its images. Its size is fixed, as are the atoms at its second interface, 14.4 Å away through the Cu and 10.3 Å on the other side. The perfect crystal's cell has 108 sites, and meshes that are about as dense. A learned potential proposed the defect's forms and the hops between them, some of several atoms at once, from 4.5 Å into the Cu, where heights are negative, to 1.0 Å beyond the interface. The guest wasn't tried on the sites of the SiC or inside that, where it may lie lower. An optimiser of ours then relaxed on r²SCAN's forces the forms that might be lowest, and the forms and saddles of the lowest routes, aiming at 0.03 eV/Å, on 6 k-points and with a Gaussian smearing of 0.25 eV. Those runs had no spin. Hops in which atoms pass from site to site in a ring round the cell were left out. Each relaxed hop was traced from end to end, in steps that move no atom by more than about 1 Å, so a short one may have no points but its ends and its top. No frequencies were calculated. Each energy is a single point on 34 k-points, with a search for lower electronic states, extrapolated from a smearing of 0.15 eV. There the program solves a few k-points and interpolates to the rest, and the search's trials take a coarser mesh. The other methods are such single points on r²SCAN's deciding structures, on 34 k-points, scaled to their own volume of Cu: PBEsol (390 eV, lengths × 0.9964) and RPBE (390 eV, lengths × 1.0269). Lengths, charges and moments are r²SCAN's. A route is a chain of hops that carries Zn on without end, at least partly along the named direction, and its migration barrier is its highest point over that defect's lowest form. A guest and its vacancy or extra atom travel together, within about half the cell's width, so routes on which they part are left out. Each activation energy counts from the lowest state in its own cell, so where the interface binds the mover it can have a higher one than the crystal and still carry more. An activation energy adds the cost of forming that defect from the lowest state of Zn in the same cell, with the host's atoms taken from or given to the perfect crystal.", "known_errors": "In random cases without a gap, a second search, twice as hard and on another potential, changed the easiest direction's value by 0.03 eV on average (2% of the mean value), and by over 0.1 eV in 4 of 32, and the other direction's by 0.02 eV on average (1% of the mean value), and by over 0.1 eV in 3 of 32. In tests, mostly of metals' grain boundaries, a new search in a cell of about twice the area changed the easiest direction's value by 0.15 eV on average (8% of the mean value), and by over 0.1 eV in 7 of 12, and the other direction's by 0.13 eV on average (6% of the mean value), and by over 0.1 eV in 3 of 11. One ordered boundary or interface at 0 K isn't a real one, which is more disordered and has many routes.", "lab_check": "This sort missed its lab check, of activation energies along wires' interfaces. Differences between liners or caps were off by 0.39 eV, or 128% of their measured size. Real liners and caps are often amorphous, and ours are crystals.", "clean_interface": {"method": "r²SCAN", "surface_cells_of_wire_and_partner": [13, 9], "angle_between_their_shortest_lattice_vectors_deg": 13.9, "wire_strain_percent": 0, "partner_principal_strains_percent": [-1.4, -1.4], "wire_thickness_A": 14.4, "partner_thickness_A": 10.3, "wire_atoms_in_a_full_layer": 13, "wire_atoms_added_at_the_interface": 0, "wires_outer_layers": [{"atoms": 13, "spacing_from_the_partners_first_layer_A": 2.2}], "pairs_across_the_interface": {"Cu-C": {"shortest_A": 2.81}, "Cu-Si": {"shortest_A": 2.33, "within_2.92_A": {"pairs_per_nm2": 26.4, "mean_A": 2.55}}}, "work_of_separation_J_m2": 3.3, "work_of_parting_one_layer_within_the_wire_J_m2": 2.95, "found_by": "learned potentials' searches over translations and the number of the wire's atoms, with the lowest forms relaxed in r²SCAN. The orientation and termination were chosen, and the interface was kept sharp."}, "in_the_perfect_crystal": [{"defect": "Zn on a site", "searched": {"PET-MAD": {"starts": 5, "forms": 1}, "r²SCAN": {"forms": 1}}, "forms": [{"form": "A", "Zn": {"neighbours_A": {"Cu": [2.54, 2.54, 2.54, 2.54, 2.54, 2.54, 2.54, 2.54, 2.54, 2.55, 2.55, 2.55]}, "next_atom_beyond_those_A": 3.58, "Voronoi_volume_A3": 11.6, "from_the_nearest_Cu_site_A": 0.0, "Bader_charge_e": 0.24}, "over_the_lowest_form_eV": {"r²SCAN": 0.0}}], "lowest_form_over_the_lowest_state_of_Zn_here_eV": {"r²SCAN": 0.0, "PBEsol": 0.0, "RPBE": 0.0}}, {"defect": "Zn in place of Cu, with one Cu vacancy", "searched": {"PET-MAD": {"starts": 20, "forms": 8, "paths": 21}, "r²SCAN": {"forms": 8, "paths": 2, "further_tops_looked_at": 9}}, "forms": [{"form": "A", "Zn": {"neighbours_A": {"Cu": [2.5, 2.51, 2.51, 2.51, 2.53, 2.53, 2.56, 2.56, 2.57, 2.57, 2.6]}, "next_atom_beyond_those_A": 3.5, "Voronoi_volume_A3": 12.6, "from_the_nearest_Cu_site_A": 0.07, "Bader_charge_e": 0.24}, "emptiest_Cu_site_before_it_was_emptied": {"neighbours_A": {"Cu": [2.53, 2.53, 2.53, 2.53, 2.53, 2.53, 2.53, 2.53, 2.53, 2.53, 2.53, 2.53]}, "next_atom_beyond_those_A": 3.58, "Voronoi_volume_A3": 11.4}, "nearest_atom_to_that_site_now_A": 2.46, "Zn_to_that_A": 2.46, "over_the_lowest_form_eV": {"r²SCAN": 0.0}}, {"form": "B", "Zn": {"neighbours_A": {"Cu": [2.54, 2.54, 2.54, 2.54, 2.54, 2.54, 2.55, 2.55, 2.55, 2.55, 2.55, 2.55]}, "next_atom_beyond_those_A": 3.58, "Voronoi_volume_A3": 11.7, "from_the_nearest_Cu_site_A": 0.0, "Bader_charge_e": 0.25}, "emptiest_Cu_site_before_it_was_emptied": {"neighbours_A": {"Cu": [2.53, 2.53, 2.53, 2.53, 2.53, 2.53, 2.53, 2.53, 2.53, 2.53, 2.53, 2.53]}, "next_atom_beyond_those_A": 3.58, "Voronoi_volume_A3": 11.4}, "nearest_atom_to_that_site_now_A": 2.49, "Zn_to_that_A": 7.58, "over_the_lowest_form_eV": {"r²SCAN": 0.06}}, {"form": "C", "Zn": {"neighbours_A": {"Cu": [2.53, 2.54, 2.54, 2.54, 2.54, 2.54, 2.55, 2.55, 2.55, 2.55, 2.55, 2.55]}, "next_atom_beyond_those_A": 3.57, "Voronoi_volume_A3": 11.7, "from_the_nearest_Cu_site_A": 0.01, "Bader_charge_e": 0.24}, "emptiest_Cu_site_before_it_was_emptied": {"neighbours_A": {"Cu": [2.53, 2.53, 2.53, 2.53, 2.53, 2.53, 2.53, 2.53, 2.53, 2.53, 2.53, 2.53]}, "next_atom_beyond_those_A": 3.58, "Voronoi_volume_A3": 11.4}, "nearest_atom_to_that_site_now_A": 2.49, "Zn_to_that_A": 4.37, "over_the_lowest_form_eV": {"r²SCAN": 0.07}}], "lowest_form_over_the_lowest_state_of_Zn_here_eV": {"r²SCAN": 1.09, "PBEsol": 1.18, "RPBE": 0.94}, "main_hops": [{"hop": 1, "between_forms": ["A", "A"], "atoms_that_move_A": [["Zn", 2.39]], "Zn_at_the_top": {"neighbours_A": {"Cu": [2.34, 2.35, 2.35, 2.35, 2.73, 2.73, 2.74, 2.74]}, "next_atom_beyond_those_A": 3.32, "Voronoi_volume_A3": 14.5, "Bader_charge_e": 0.32}, "top_over_its_two_ends_eV": {"r²SCAN": [0.59, 0.59]}, "top_over_the_lowest_form_eV": {"r²SCAN": 0.59}}, {"hop": 2, "between_forms": ["A", "C"], "atoms_that_move_A": [["Cu", 2.46]], "Cu_at_the_top": {"neighbours_A": {"Cu": [2.33, 2.34, 2.34, 2.34, 2.72, 2.72, 2.72, 2.72]}, "next_atom_beyond_those_A": 3.27, "Voronoi_volume_A3": 14.4, "Bader_charge_e": 0.08}, "top_over_its_two_ends_eV": {"r²SCAN": [0.81, 0.74]}, "top_over_the_lowest_form_eV": {"r²SCAN": 0.81}}], "lowest_route_in_any_direction": {"hops_in_a_repeat": 7, "repeat_A": 2.53, "highest_hop": 2, "migration_barrier_eV": {"r²SCAN": 0.81, "PBEsol": 0.82, "RPBE": 0.7}}}, {"defect": "Zn as an interstitial, or on a site beside an interstitial Cu atom", "not_calculated": "The learned potential put this defect's forms, and any routes that it found, over 1 eV above another's."}], "at_the_interface": [{"defect": "Zn on a site", "searched": {"PET-MAD": {"starts": 26, "forms": 10}, "r²SCAN": {"forms": 7}}, "forms": [{"form": "A", "Zn": {"height_A": -3.15, "neighbours_A": {"Cu": [2.52, 2.53, 2.53, 2.53, 2.53, 2.54, 2.56, 2.57, 2.57, 2.58, 2.62, 2.63]}, "next_atom_beyond_those_A": 3.47, "Voronoi_volume_A3": 11.8, "from_the_nearest_Cu_site_A": 0.02, "Bader_charge_e": 0.24}, "over_the_lowest_form_eV": {"r²SCAN": 0.0}}, {"form": "B", "Zn": {"height_A": -3.24, "neighbours_A": {"Cu": [2.51, 2.51, 2.53, 2.53, 2.53, 2.53, 2.53, 2.54, 2.56, 2.56, 2.57, 2.59]}, "next_atom_beyond_those_A": 3.53, "Voronoi_volume_A3": 11.6, "from_the_nearest_Cu_site_A": 0.01, "Bader_charge_e": 0.21}, "over_the_lowest_form_eV": {"r²SCAN": 0.04}}, {"form": "C", "Zn": {"height_A": -1.16, "neighbours_A": {"Cu": [2.46, 2.52, 2.52, 2.53, 2.54, 2.54, 2.56, 2.58, 2.6], "Si": [2.73, 2.82]}, "next_atom_beyond_those_A": 3.19, "Voronoi_volume_A3": 12.7, "from_the_nearest_Cu_site_A": 0.09, "Bader_charge_e": 0.25}, "over_the_lowest_form_eV": {"r²SCAN": 0.06}}], "lowest_form_over_the_lowest_state_of_Zn_here_eV": {"r²SCAN": 0.0, "PBEsol": 0.0, "RPBE": 0.0}}, {"defect": "Zn in place of Cu, with one Cu vacancy", "searched": {"PET-MAD": {"starts": 240, "forms": 210, "paths": 496}, "r²SCAN": {"forms": 32, "paths": 19, "further_tops_looked_at": 30}}, "forms": [{"form": "A", "Zn": {"height_A": -3.08, "neighbours_A": {"Cu": [2.5, 2.51, 2.51, 2.52, 2.54, 2.54, 2.57, 2.57, 2.58, 2.59, 2.63]}, "next_atom_beyond_those_A": 3.49, "Voronoi_volume_A3": 12.7, "from_the_nearest_Cu_site_A": 0.12, "Bader_charge_e": 0.24}, "emptiest_Cu_site_before_it_was_emptied": {"height_A": -1.07, "neighbours_A": {"Cu": [2.47, 2.51, 2.51, 2.54, 2.55, 2.56, 2.57, 2.57, 2.58], "Si": [2.6, 2.74]}, "next_atom_beyond_those_A": 3.11, "Voronoi_volume_A3": 12.4}, "nearest_atom_to_that_site_now_A": 2.43, "Zn_to_that_A": 2.43, "over_the_lowest_form_eV": {"r²SCAN": 0.0}}, {"form": "B", "Zn": {"height_A": -3.09, "neighbours_A": {"Cu": [2.47, 2.51, 2.51, 2.52, 2.55, 2.55, 2.57, 2.58, 2.58, 2.6, 2.63]}, "next_atom_beyond_those_A": 3.39, "Voronoi_volume_A3": 12.8, "from_the_nearest_Cu_site_A": 0.09, "Bader_charge_e": 0.24}, "emptiest_Cu_site_before_it_was_emptied": {"height_A": -1.07, "neighbours_A": {"Cu": [2.47, 2.51, 2.51, 2.54, 2.55, 2.56, 2.57, 2.57, 2.58], "Si": [2.6, 2.74]}, "next_atom_beyond_those_A": 3.11, "Voronoi_volume_A3": 12.4}, "nearest_atom_to_that_site_now_A": 2.42, "Zn_to_that_A": 2.49, "over_the_lowest_form_eV": {"r²SCAN": 0.01}}, {"form": "C", "Zn": {"height_A": -1.13, "neighbours_A": {"Cu": [2.45, 2.49, 2.49, 2.55, 2.57, 2.58, 2.6, 2.68], "Si": [2.63, 2.82]}, "next_atom_beyond_those_A": 3.1, "Voronoi_volume_A3": 13.9, "from_the_nearest_Cu_site_A": 0.1, "Bader_charge_e": 0.25}, "emptiest_Cu_site_before_it_was_emptied": {"height_A": -1.07, "neighbours_A": {"Cu": [2.47, 2.51, 2.51, 2.54, 2.55, 2.56, 2.57, 2.57, 2.58], "Si": [2.6, 2.74]}, "next_atom_beyond_those_A": 3.11, "Voronoi_volume_A3": 12.4}, "nearest_atom_to_that_site_now_A": 2.41, "Zn_to_that_A": 2.43, "over_the_lowest_form_eV": {"r²SCAN": 0.04}}, {"form": "D", "Zn": {"height_A": -1.09, "neighbours_A": {"Cu": [2.44, 2.49, 2.53, 2.53, 2.57, 2.59, 2.6, 2.63], "Si": [2.71, 2.75, 3.11], "C": [2.87]}, "next_atom_beyond_those_A": 3.56, "Voronoi_volume_A3": 13.8, "from_the_nearest_Cu_site_A": 0.11, "Bader_charge_e": 0.3}, "emptiest_Cu_site_before_it_was_emptied": {"height_A": -1.07, "neighbours_A": {"Cu": [2.47, 2.51, 2.51, 2.54, 2.55, 2.56, 2.57, 2.57, 2.58], "Si": [2.6, 2.74]}, "next_atom_beyond_those_A": 3.11, "Voronoi_volume_A3": 12.4}, "nearest_atom_to_that_site_now_A": 2.44, "Zn_to_that_A": 2.51, "over_the_lowest_form_eV": {"r²SCAN": 0.08}}, {"form": "E", "Zn": {"height_A": -1.18, "neighbours_A": {"Cu": [2.46, 2.48, 2.5, 2.51, 2.54, 2.55, 2.56, 2.65], "Si": [2.51]}, "next_atom_beyond_those_A": 3.1, "Voronoi_volume_A3": 13.7, "from_the_nearest_Cu_site_A": 0.18, "Bader_charge_e": 0.21}, "emptiest_Cu_site_before_it_was_emptied": {"height_A": -1.07, "neighbours_A": {"Cu": [2.47, 2.51, 2.51, 2.54, 2.55, 2.56, 2.57, 2.57, 2.58], "Si": [2.6, 2.74]}, "next_atom_beyond_those_A": 3.11, "Voronoi_volume_A3": 12.4}, "nearest_atom_to_that_site_now_A": 2.41, "Zn_to_that_A": 2.43, "over_the_lowest_form_eV": {"r²SCAN": 0.11}}, {"form": "F", "Zn": {"height_A": -1.14, "neighbours_A": {"Cu": [2.44, 2.5, 2.51, 2.53, 2.54, 2.58, 2.58, 2.61], "Si": [2.74, 2.8]}, "next_atom_beyond_those_A": 3.09, "Voronoi_volume_A3": 13.8, "from_the_nearest_Cu_site_A": 0.22, "Bader_charge_e": 0.27}, "emptiest_Cu_site_before_it_was_emptied": {"height_A": -1.16, "neighbours_A": {"Si": [2.39], "Cu": [2.47, 2.49, 2.52, 2.52, 2.53, 2.54, 2.54, 2.55, 2.57]}, "next_atom_beyond_those_A": 3.22, "Voronoi_volume_A3": 12.3}, "nearest_atom_to_that_site_now_A": 2.16, "Zn_to_that_A": 2.66, "over_the_lowest_form_eV": {"r²SCAN": 0.18}}, {"form": "G", "Zn": {"height_A": -1.09, "neighbours_A": {"Cu": [2.47, 2.49, 2.51, 2.52, 2.55, 2.57, 2.6, 2.72], "Si": [2.64, 2.91, 2.98], "C": [2.88]}, "next_atom_beyond_those_A": 3.5, "Voronoi_volume_A3": 13.6, "from_the_nearest_Cu_site_A": 0.24, "Bader_charge_e": 0.28}, "emptiest_Cu_site_before_it_was_emptied": {"height_A": -1.14, "neighbours_A": {"Si": [2.38], "Cu": [2.47, 2.5, 2.52, 2.52, 2.53, 2.54, 2.54, 2.57, 2.58]}, "next_atom_beyond_those_A": 3.06, "Voronoi_volume_A3": 12.3}, "nearest_atom_to_that_site_now_A": 2.24, "Zn_to_that_A": 2.33, "over_the_lowest_form_eV": {"r²SCAN": 0.25}}], "lowest_form_over_the_lowest_state_of_Zn_here_eV": {"r²SCAN": 0.89, "PBEsol": 1.02, "RPBE": 0.81}, "main_hops": [{"hop": 1, "between_forms": ["E", "F"], "atoms_that_move_A": [["Zn", 2.51]], "Zn_at_the_top": {"height_A": -1.09, "neighbours_A": {"Cu": [2.3, 2.33, 2.4]}, "next_atom_beyond_those_A": 2.64, "Voronoi_volume_A3": 15.6, "Bader_charge_e": 0.36}, "top_over_its_two_ends_eV": {"r²SCAN": [0.56, 0.49]}, "top_over_the_lowest_form_eV": {"r²SCAN": 0.67}}, {"hop": 2, "between_forms": ["one that isn't listed", "one that isn't listed"], "atoms_that_move_A": [["Cu", 2.45]], "Cu_at_the_top": {"height_A": -1.18, "neighbours_A": {"Cu": [2.31, 2.35, 2.39, 2.62, 2.67], "Si": [2.35]}, "next_atom_beyond_those_A": 3.18, "Voronoi_volume_A3": 15.5, "Bader_charge_e": -0.04}, "top_over_the_lowest_form_eV": {"r²SCAN": 0.68}}, {"hop": 3, "between_forms": ["one that isn't listed", "one that isn't listed"], "atoms_that_move_A": [["Cu", 2.55]], "Cu_at_the_top": {"height_A": -0.98, "neighbours_A": {"Cu": [2.3, 2.33, 2.43, 2.82, 2.83], "Si": [2.53, 2.58], "C": [2.84]}, "next_atom_beyond_those_A": 3.08, "Voronoi_volume_A3": 15.6, "Bader_charge_e": 0.08}, "top_over_the_lowest_form_eV": {"r²SCAN": 0.7}}, {"hop": 4, "between_forms": ["one that isn't listed", "one that isn't listed"], "atoms_that_move_A": [["Cu", 2.49]], "Cu_at_the_top": {"height_A": -1.15, "neighbours_A": {"Zn": [2.3], "Si": [2.35], "Cu": [2.35, 2.38, 2.66, 2.74]}, "next_atom_beyond_those_A": 3.19, "Voronoi_volume_A3": 15.7, "Bader_charge_e": -0.05}, "top_over_the_lowest_form_eV": {"r²SCAN": 0.7}}, {"hop": 5, "between_forms": ["G", "D"], "atoms_that_move_A": [["Cu", 2.21]], "Cu_at_the_top": {"height_A": -1.21, "neighbours_A": {"Si": [2.31], "Cu": [2.32, 2.37, 2.65, 2.67], "Zn": [2.33]}, "next_atom_beyond_those_A": 3.2, "Voronoi_volume_A3": 15.4, "Bader_charge_e": -0.14}, "top_over_its_two_ends_eV": {"r²SCAN": [0.47, 0.64]}, "top_over_the_lowest_form_eV": {"r²SCAN": 0.72}}], "lowest_route_along_[-101]": {"hops_in_a_repeat": 34, "repeat_A": {"[-101]": 8.85, "[1-21]": 2.19}, "highest_hop": 5, "migration_barrier_eV": {"r²SCAN": 0.72, "PBEsol": 0.79, "RPBE": 0.57}}, "lowest_route_along_[1-21]": {"hops_in_a_repeat": 34, "repeat_A": {"[-101]": 8.85, "[1-21]": 2.19}, "highest_hop": 5, "migration_barrier_eV": {"r²SCAN": 0.72, "PBEsol": 0.79, "RPBE": 0.57}}}, {"defect": "Zn as an interstitial, or on a site beside an interstitial Cu atom", "not_calculated": "The learned potential put this defect's forms, and any routes that it found, over 1 eV above another's."}], "result": {"in the perfect crystal": {"carried_in_r²SCAN_by": "Zn in place of Cu, with one Cu vacancy", "activation_energy_eV": {"r²SCAN": 1.91, "PBEsol": 2.01, "RPBE": 1.64}}, "along [-101]": {"carried_in_r²SCAN_by": "Zn in place of Cu, with one Cu vacancy", "activation_energy_eV": {"r²SCAN": 1.61, "PBEsol": 1.81, "RPBE": 1.38}}, "along [1-21]": {"carried_in_r²SCAN_by": "Zn in place of Cu, with one Cu vacancy", "activation_energy_eV": {"r²SCAN": 1.61, "PBEsol": 1.81, "RPBE": 1.38}}, "segregation_energy_eV_negative_if_bound": {"r²SCAN": 0.0, "PBEsol": 0.0, "RPBE": -0.02}, "easiest_top_over_the_lowest_state_in_the_perfect_crystal_eV": {"r²SCAN": 1.61, "PBEsol": 1.81, "RPBE": 1.36}, "easiest_direction_less_the_perfect_crystal_eV": {"r²SCAN": -0.3, "PBEsol": -0.2, "RPBE": -0.26}, "agreement": "The methods agree on the sign. In r²SCAN, PBEsol and RPBE the activation energy is lower along the interface. They span 0.10 eV, or 33% of the largest.", "with_the_segregation_energy_counted": {"about": "That difference plus the segregation energy is the change in the activation energy of the flux of Zn, while it's dilute and in equilibrium with the perfect crystal. A strongly bound one soon fills its sites, and then gains less.", "easiest_direction_less_the_perfect_crystal_eV": {"r²SCAN": -0.29, "PBEsol": -0.2, "RPBE": -0.29}, "agreement": "The methods agree on the sign. In r²SCAN, PBEsol and RPBE that flux has a lower activation energy along the interface. They span 0.09 eV, or 31% of the largest."}, "log10_rates": {"about": "The common logarithm of (kT/h) exp(−E/kT), per second, with that activation energy as E. The prefactor is assumed, and entropies and correlation are left out, so it may be off by a few powers of ten.", "at_100_C": {"easiest direction": {"r²SCAN": -8.9, "PBEsol": -11.6, "RPBE": -5.7, "spread": 5.9}, "perfect crystal": {"r²SCAN": -12.9, "PBEsol": -14.3, "RPBE": -9.3, "spread": 5.0}}, "at_400_C": {"easiest direction": {"r²SCAN": 1.1, "PBEsol": -0.4, "RPBE": 2.8, "spread": 3.2}, "perfect crystal": {"r²SCAN": -1.2, "PBEsol": -1.9, "RPBE": 0.9, "spread": 2.8}}}}, "structures": {"of": "Zn in place of Cu, with one Cu vacancy, at the interface, relaxed in r²SCAN", "cell_A": [[8.8487, 2.1895, 0.0], [-6.3205, 6.5684, 0.0], [0.0, 0.0, 24.6907]], "interface_at_z_A": 12.35, "symbols": "Si Si Si Si Si Si Si Si Si C C C C C C C C C Cu Cu Cu Cu Cu Cu Cu Cu Cu Cu Cu Cu Cu Si Si Si Si Si Si Si Si Si C C C C C C C C C Si Si Si Si Si Si Si Si Si C C C C C C C C C Si Si Si Si Si Si Si Si Si C C C C C C C C C Cu Cu Cu Cu Cu Cu Cu Cu Cu Cu Cu Cu Cu Cu Cu Cu Cu Cu Cu Cu Cu Cu Cu Cu Cu Cu Cu Cu Cu Cu Cu Cu Cu Cu Cu Cu Cu Cu Cu Cu Cu Cu Cu Cu Cu Cu Cu Cu Cu Cu Cu Cu Cu Cu Cu Cu Cu Cu Cu Cu Cu Cu Cu Cu Cu Cu Cu Cu Cu Cu Cu Cu Cu Cu Cu Cu Zn", "lowest_form_A": [[-2.1, 2.19, 21.06], [-6.31, 6.56, 21.04], [0.85, 2.91, 21.06], [-4.21, 4.38, 21.06], [-3.35, 7.3, 21.06], [3.8, 3.65, 21.06], [-1.25, 5.11, 21.08], [5.92, 1.46, 21.06], [1.69, 5.83, 21.06], [-0.83, 3.4, 21.69], [1.28, 1.2, 21.67], [2.11, 4.13, 21.62], [-2.94, 5.59, 21.69], [4.23, 1.94, 21.62], [5.06, 4.87, 21.62], [0.01, 6.33, 21.69], [7.19, 2.69, 21.67], [2.94, 7.06, 21.67], [5.03, 4.46, 23.58], [3.69, 6.58, 23.55], [-6.31, 6.56, 23.5], [-1.25, 2.24, 23.5], [-2.57, 4.43, 23.49], [-3.74, 6.54, 23.5], [1.32, 2.08, 23.55], [-0.01, 4.31, 23.49], [-1.18, 6.58, 23.49], [3.9, 2.17, 23.58], [2.48, 4.3, 23.58], [1.23, 6.54, 23.5], [6.4, 2.28, 23.55], [2.94, 0.73, 13.46], [-1.3, 5.12, 13.41], [-0.43, 8.01, 13.44], [0.85, 2.9, 13.43], [1.71, 5.84, 13.44], [-6.31, 6.56, 13.45], [3.81, 3.64, 13.46], [-4.19, 4.38, 13.46], [6.75, 4.36, 13.44], [4.22, 1.94, 14.11], [0.0, 6.3, 14.08], [7.16, 2.66, 14.1], [2.11, 4.13, 14.09], [2.96, 7.05, 14.11], [1.26, 1.21, 14.12], [5.07, 4.86, 14.11], [-2.96, 5.6, 14.14], [-0.84, 3.42, 14.06], [-2.95, 5.6, 16.02], [-0.84, 3.41, 15.98], [0.0, 6.32, 15.99], [1.26, 1.21, 16.01], [2.11, 4.13, 16.0], [2.96, 7.05, 16.0], [4.22, 1.94, 16.01], [5.07, 4.86, 16.01], [7.16, 2.67, 15.99], [-1.68, 6.81, 16.64], [0.42, 4.62, 16.62], [1.27, 7.53, 16.62], [2.53, 2.43, 16.63], [3.38, 5.35, 16.63], [-4.63, 6.08, 16.64], [5.48, 3.16, 16.63], [-2.52, 3.89, 16.63], [-0.42, 1.7, 16.62], [-2.52, 3.89, 18.53], [-0.42, 1.7, 18.52], [0.43, 4.61, 18.53], [-4.63, 6.08, 18.52], [2.54, 2.43, 18.53], [3.38, 5.35, 18.53], [-1.67, 6.81, 18.53], [5.48, 3.16, 18.53], [1.27, 7.54, 18.52], [-1.26, 5.11, 19.17], [0.85, 2.91, 19.15], [1.69, 5.84, 19.15], [-3.36, 7.29, 19.15], [3.8, 3.64, 19.14], [-4.21, 4.38, 19.15], [-0.41, 8.02, 19.15], [-2.1, 2.19, 19.15], [-6.32, 6.57, 19.14], [6.33, 3.66, 0.91], [5.06, 5.87, 0.91], [-5.04, 5.86, 0.91], [-0.0, 1.45, 0.9], [-1.27, 3.65, 0.88], [-2.5, 5.86, 0.88], [2.56, 1.46, 0.91], [1.26, 3.62, 0.91], [0.02, 5.81, 0.88], [5.11, 1.46, 0.91], [3.81, 3.65, 0.92], [2.54, 5.82, 0.91], [1.29, 8.02, 0.9], [7.61, 2.92, 2.97], [-2.51, 2.93, 2.97], [-3.76, 5.12, 2.97], [1.29, 0.74, 2.97], [0.01, 2.92, 2.97], [-1.24, 5.11, 2.96], [-2.49, 7.3, 2.97], [2.55, 2.92, 2.98], [1.29, 5.1, 2.97], [0.04, 7.29, 2.97], [5.09, 2.92, 2.98], [3.82, 5.11, 2.98], [2.56, 7.3, 2.97], [-2.49, 4.38, 5.04], [-3.75, 6.58, 5.03], [1.3, 2.19, 5.04], [0.03, 4.38, 5.05], [-1.22, 6.57, 5.04], [3.83, 2.19, 5.04], [2.56, 4.37, 5.04], [1.3, 6.56, 5.04], [6.36, 2.19, 5.03], [5.09, 4.38, 5.04], [3.83, 6.57, 5.03], [-6.28, 6.57, 5.03], [-1.24, 2.19, 5.03], [-1.23, 3.65, 7.12], [-2.48, 5.85, 7.11], [2.58, 1.47, 7.1], [1.31, 3.64, 7.12], [0.05, 5.83, 7.12], [5.11, 1.47, 7.1], [3.84, 3.65, 7.11], [2.58, 5.83, 7.1], [1.31, 8.02, 7.08], [6.35, 3.65, 7.1], [5.09, 5.84, 7.11], [-5.01, 5.84, 7.08], [0.04, 1.46, 7.08], [0.05, 2.91, 9.16], [-2.45, 7.32, 9.18], [2.59, 2.92, 9.19], [1.33, 5.08, 9.2], [0.07, 7.3, 9.16], [5.1, 2.93, 9.18], [3.84, 5.1, 9.19], [2.59, 7.3, 9.12], [7.62, 2.93, 9.12], [-2.5, 2.93, 9.19], [-3.75, 5.13, 9.16], [1.32, 0.74, 9.11], [1.25, 2.27, 11.2], [-1.19, 6.55, 11.32], [3.83, 2.22, 11.35], [2.57, 4.4, 11.36], [1.36, 6.54, 11.18], [6.36, 2.14, 11.22], [5.13, 4.39, 11.36], [3.88, 6.61, 11.22], [-6.27, 6.59, 11.13], [-1.24, 2.19, 11.2], [-2.46, 4.43, 11.31], [-3.74, 6.65, 11.2], [-1.18, 5.09, 9.27]], "top_of_the_easiest_route_A": [[-2.1, 2.19, 21.06], [-6.31, 6.56, 21.04], [0.85, 2.91, 21.06], [-4.21, 4.38, 21.06], [-3.35, 7.3, 21.06], [3.8, 3.65, 21.06], [-1.25, 5.11, 21.08], [5.92, 1.46, 21.06], [1.69, 5.83, 21.06], [-0.83, 3.4, 21.69], [1.28, 1.2, 21.67], [2.11, 4.13, 21.62], [-2.94, 5.59, 21.69], [4.23, 1.94, 21.62], [5.06, 4.87, 21.62], [0.01, 6.33, 21.69], [7.19, 2.69, 21.67], [2.94, 7.06, 21.67], [5.03, 4.46, 23.58], [3.69, 6.58, 23.55], [-6.31, 6.56, 23.5], [-1.25, 2.24, 23.5], [-2.57, 4.43, 23.49], [-3.74, 6.54, 23.5], [1.32, 2.08, 23.55], [-0.01, 4.31, 23.49], [-1.18, 6.58, 23.49], [3.9, 2.17, 23.58], [2.48, 4.3, 23.58], [1.23, 6.54, 23.5], [6.4, 2.28, 23.55], [2.93, 0.72, 13.47], [-1.25, 5.05, 13.42], [-0.44, 7.99, 13.43], [0.83, 2.92, 13.47], [1.68, 5.83, 13.44], [-6.33, 6.56, 13.44], [3.79, 3.66, 13.52], [-4.2, 4.38, 13.45], [6.74, 4.35, 13.45], [4.2, 1.94, 14.11], [-0.01, 6.29, 14.1], [7.14, 2.64, 14.08], [2.1, 4.13, 14.13], [2.96, 7.04, 14.1], [1.25, 1.21, 14.12], [5.07, 4.87, 14.12], [-2.93, 5.59, 14.1], [-0.85, 3.37, 14.14], [-2.94, 5.59, 16.0], [-0.84, 3.39, 16.02], [-0.0, 6.31, 16.0], [1.26, 1.21, 16.01], [2.1, 4.13, 16.02], [2.95, 7.04, 16.0], [4.21, 1.94, 16.01], [5.06, 4.86, 16.02], [7.16, 2.66, 15.98], [-1.68, 6.8, 16.64], [0.42, 4.61, 16.64], [1.26, 7.53, 16.62], [2.52, 2.42, 16.64], [3.37, 5.35, 16.64], [-4.63, 6.07, 16.62], [5.48, 3.15, 16.63], [-2.53, 3.89, 16.64], [-0.43, 1.68, 16.63], [-2.53, 3.89, 18.54], [-0.42, 1.69, 18.52], [0.42, 4.61, 18.54], [-4.63, 6.07, 18.52], [2.53, 2.42, 18.53], [3.37, 5.35, 18.53], [-1.68, 6.81, 18.53], [5.48, 3.16, 18.53], [1.27, 7.53, 18.52], [-1.26, 5.1, 19.17], [0.84, 2.9, 19.16], [1.68, 5.84, 19.15], [-3.37, 7.29, 19.15], [3.8, 3.64, 19.15], [-4.21, 4.38, 19.16], [-0.41, 8.02, 19.15], [-2.1, 2.18, 19.15], [-6.32, 6.56, 19.14], [6.33, 3.68, 0.91], [5.06, 5.88, 0.9], [-5.03, 5.87, 0.9], [0.01, 1.46, 0.9], [-1.27, 3.66, 0.88], [-2.49, 5.87, 0.88], [2.57, 1.47, 0.91], [1.27, 3.63, 0.9], [0.03, 5.82, 0.88], [5.11, 1.47, 0.9], [3.82, 3.66, 0.92], [2.54, 5.83, 0.91], [1.3, 8.03, 0.9], [7.62, 2.94, 2.96], [-2.5, 2.95, 2.97], [-3.75, 5.14, 2.96], [1.31, 0.76, 2.96], [0.02, 2.93, 2.96], [-1.23, 5.13, 2.95], [-2.47, 7.32, 2.96], [2.57, 2.94, 2.98], [1.3, 5.12, 2.96], [0.05, 7.31, 2.96], [5.1, 2.94, 2.98], [3.83, 5.13, 2.98], [2.57, 7.32, 2.96], [-2.48, 4.42, 5.04], [-3.72, 6.61, 5.02], [1.32, 2.22, 5.02], [0.05, 4.4, 5.02], [-1.2, 6.6, 5.02], [3.85, 2.23, 5.03], [2.58, 4.4, 5.03], [1.33, 6.59, 5.01], [6.38, 2.22, 5.02], [5.11, 4.41, 5.04], [3.85, 6.6, 5.03], [-6.25, 6.61, 5.0], [-1.22, 2.22, 5.04], [-1.22, 3.7, 7.11], [-2.44, 5.89, 7.1], [2.61, 1.5, 7.08], [1.32, 3.68, 7.09], [0.08, 5.85, 7.06], [5.14, 1.51, 7.08], [3.87, 3.69, 7.12], [2.6, 5.86, 7.09], [1.37, 8.08, 7.03], [6.38, 3.7, 7.11], [5.11, 5.88, 7.11], [-4.97, 5.89, 7.06], [0.07, 1.51, 7.07], [0.03, 2.98, 9.15], [-1.18, 5.21, 9.21], [-2.39, 7.38, 9.18], [2.58, 2.97, 9.14], [1.35, 5.12, 9.17], [0.19, 7.32, 9.0], [5.18, 2.94, 9.24], [3.87, 5.14, 9.19], [2.65, 7.35, 9.1], [7.66, 2.97, 9.12], [-2.49, 2.99, 9.19], [-3.69, 5.2, 9.14], [1.34, 0.8, 9.11], [1.18, 2.3, 11.2], [0.01, 4.54, 11.3], [-0.63, 7.7, 11.14], [2.56, 4.47, 11.36], [1.47, 6.6, 11.16], [5.1, 4.43, 11.39], [3.96, 6.68, 11.19], [-6.29, 6.63, 11.12], [-1.3, 2.21, 11.2], [-2.42, 4.5, 11.28], [-3.71, 6.71, 11.19], [3.69, 2.32, 11.28]]}, "run_times": ["search for forms and paths on the learned potential PET-MAD, 19 runs (107 to 163 atoms): 2 to 2,328 s each on 8 vCPUs (AMD EPYC, Intel Xeon).", "search for forms and paths on the learned potential PET-MAD, 2 runs (162 to 164 atoms): 1,555 to 7,033 s each on 16 vCPUs (AMD EPYC, Intel Xeon).", "force constants on the learned potential PET-MAD, from which DFT's optimiser starts, 22 runs (162 to 163 atoms): 44 to 245 s each on 8 vCPUs (AMD EPYC, Intel Xeon).", "r²SCAN relaxations of forms, paths and saddles in the DFT code, 28 runs (162 to 163 atoms): 11 to 113 s each on one H100.", "r²SCAN single point, with a search for lower electronic states, in the DFT code, 15 runs (162 to 163 atoms): 41 to 54 s each on one H100.", "PBEsol stresses of the perfect crystal, for its lattice, in the DFT code (1 atoms): 4 s on 16 vCPUs (AMD EPYC).", "PBEsol single point, with a search for lower electronic states, in the DFT code, 6 runs (162 to 163 atoms): 25 to 29 s each on one H100.", "RPBE stresses of the perfect crystal, for its lattice, in the DFT code (1 atoms): 5 s on 16 vCPUs (AMD EPYC).", "RPBE single point, with a search for lower electronic states, in the DFT code, 6 runs (162 to 163 atoms): 25 to 31 s each on one H100.", "r²SCAN relaxations of forms, paths and saddles in the DFT code, 12 runs (107 to 162 atoms): 127 to 586 s each on 8 vCPUs (AMD EPYC, Intel Xeon).", "r²SCAN single point, with a search for lower electronic states, in the DFT code, 7 runs (107 to 163 atoms): 29 to 45 s each on one H200.", "PBEsol single point, with a search for lower electronic states, in the DFT code (163 atoms): 28 s on one H200.", "RPBE single point, with a search for lower electronic states, in the DFT code (163 atoms): 33 s on one H200.", "PBEsol single point, with a search for lower electronic states, in the DFT code, 5 runs (107 to 108 atoms): 364 to 679 s each on 8 vCPUs (AMD EPYC, AMD EPYC 9755).", "RPBE single point, with a search for lower electronic states, in the DFT code, 5 runs (107 to 108 atoms): 389 to 711 s each on 8 vCPUs (AMD EPYC, AMD EPYC 9755).", "r²SCAN single point, with a search for lower electronic states, in the DFT code (108 atoms): 371 s on 16 vCPUs (AMD EPYC)."]}